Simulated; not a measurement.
{"series": "Adsorption of the compounds MMe3 on Ru(0001), with a quarter layer of O in hcp hollows (2×2)", "what_changes": "the central atom M", "about": "These values are gathered from the members' own records, and the series may have further members that aren't given here. A pair of members is compared in the methods that have both. The methods disagree on it if two put it in opposite orders, each by more than any stated margin, and it's otherwise too close to tell if one is within that margin. Signs are counted likewise. A percentage is null where the mean size is within the margin. Agreement between methods doesn't show that they're right.", "quantities": [{"quantity": "adsorption energy, in eV", "methods_and_checks": ["Plane-wave PAW DFT, with one adsorbate in a periodic slab's cell. A learned potential proposed the poses, r²SCAN+rVV10 relaxed the best, and the other functionals took its lowest structure, which they relaxed again on metals and left as it was elsewhere, so another form may be lower in them. Each value is for the lowest structure found in which the adsorbate stays whole, counted from the clean slab and the free adsorbate, and is negative for binding. A member that reacted in every start, or in effect in its lowest structure, is missing. Reactions weren't searched for and no barrier was calculated, so a member with no remark on a lower product may be only metastable too. Members can also differ in their cell, as each one's coverage shows, and unlike surfaces in their slab's thickness and in how fully they're ended."], "members": [{"member": "BMe3", "note": "1.0 per nm²; B bonded to the surface's O at 1.64 Å; its class is unchecked against measurements", "r²SCAN+rVV10": -0.81, "rev-vdW-DF2": -0.63, "vdW-DF2": -0.45}, {"member": "AlMe3", "note": "1.0 per nm²; Al bonded to the surface's Ru at 2.61 Å, with 1 Al–C bond much stretched; counted from the monomer, though its vapour can be largely dimers; the search also met a lower product of a reaction, at -2.34 eV in r²SCAN+rVV10; its class is unchecked against measurements; its own record has a doubt", "r²SCAN+rVV10": -1.83}, {"member": "GaMe3", "note": "1.0 per nm²; H bonded to the surface's Ru at 2.00 Å; the search also met a lower product of a reaction, at -2.36 eV in r²SCAN+rVV10; its class is unchecked against measurements", "r²SCAN+rVV10": -1.27, "rev-vdW-DF2": -0.99, "vdW-DF2": -0.79}, {"member": "InMe3", "note": "1.0 per nm²; In bonded to the surface's Ru at 3.02 Å; the search also met a lower product of a reaction, at -2.93 eV in r²SCAN+rVV10; its class is unchecked against measurements", "r²SCAN+rVV10": -1.43, "rev-vdW-DF2": -1.11, "vdW-DF2": -0.73}], "agreement": {"margin": 0.05, "all methods": {"on_each_member's_sign": {"agree": 3, "disagree": 0}, "on_each_pair's_order": {"agree": 2, "disagree": 1}}, "rev-vdW-DF2 against r²SCAN+rVV10": {"on_each_member's_sign": {"agree": 3, "disagree": 0}, "on_each_pair's_order": {"agree": 3, "disagree": 0}, "mean_difference": 0.26, "mean_absolute_difference_as_percent_of_the_mean_size": 22.2, "mean_absolute_difference_in_changes_between_members_as_percent_of_their_mean_size": 22.6}, "vdW-DF2 against r²SCAN+rVV10": {"on_each_member's_sign": {"agree": 3, "disagree": 0}, "on_each_pair's_order": {"agree": 2, "disagree": 1}, "mean_difference": 0.513, "mean_absolute_difference_as_percent_of_the_mean_size": 43.9, "mean_absolute_difference_in_changes_between_members_as_percent_of_their_mean_size": 54.8}}}]}